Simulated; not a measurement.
{"formula": "K4BaP2S8", "space_group": "Ibam", "property": "orbital make-up of the electronic states", "method": {"name": "r²SCAN+rVV10, with Löwdin's projections of the states", "program": "our DFT code", "known_error": "In our tests on 61 crystals, our DFT code and VASP agreed within 0.05 eV on a centre and 1 point on a share nine times in ten, but another choice of orbitals often changes a share by 10 to 60% of itself, and typically moves a centre by 0.1 eV, or by 0.3 for an early metal's d and 0.7 for a metal's p."}, "notes": ["Our DFT code projects the states on free atoms' orbitals, made orthogonal by Löwdin's method, and our own script averages over energy, so counts and shares are approximate.", "A shell's centre is the mean energy of the middle 80% of its filled states, over all its element's atoms, and its marks are the means around their 10% and 90% points. Its count includes its share of the bonds, so a formally empty shell has one too.", "Energies are from the valence-band top, and states are counted down to −17 eV. A shell may have gaps between its marks, so its centre is a mean and needn't be a level. Weight in a distant band can pull a mark far out, and the centre too.", "The shares of the highest filled and the lowest empty state are means over any states that are degenerate with them. Those within 0.3 eV can differ, since a flatter band nearby can outweigh that state.", "The empty d shell of Ba is projected on for the shares, and not for the counts.", "The d shell of Ba is wide enough to take in part of the neighbours' states, so its weight in the filled states can be too high.", "These states are calculated without spin–orbit coupling, which would split Ba 5p.", "The remaining notes are on the crystal's structure and ground state.", "The gap in r²SCAN+rVV10 is typically 20 to 30% too narrow, by our tests."], "caution": "Some of these results are doubtful; see the notes after them.", "values": {"filled_shells": {"K 3p": {"electrons_per_atom": 6.0, "centre_eV": -13.01, "lower_mark_eV": -13.3, "upper_mark_eV": -12.6}, "Ba 5p": {"electrons_per_atom": 6.0, "centre_eV": -11.63, "lower_mark_eV": -12.5, "upper_mark_eV": -11.1}, "P 3p": {"electrons_per_atom": 2.8, "centre_eV": null, "lower_mark_eV": null, "upper_mark_eV": -4.2}, "S 3p": {"electrons_per_atom": 4.9, "centre_eV": -1.77, "lower_mark_eV": -5.2, "upper_mark_eV": -0.3}}, "shares_within_0.3_eV_of_the_valence_band_top_percent": {"S 3p": 96, "Ba 5d": 2, "the rest": 3}, "shares_within_0.3_eV_of_the_conduction_band_bottom_percent": {"S 3p": 37, "Ba 5d": 17, "P 3p": 3, "the rest": 42}, "shares_of_the_highest_filled_state_percent": {"S 3p": 98, "the rest": 2}, "shares_of_the_lowest_empty_state_percent": {"S 3p": 42, "Ba 5d": 4, "P 3p": 1, "the rest": 54}}, "structure": {"cell": {"a": 8.84, "b": 18.279, "c": 9.812}, "sites": [["K", "8g", 0, 0.2469, 0.25], ["K", "8j", 0.1291, 0.4188, 0], ["Ba", "4a", 0, 0, 0.25], ["P", "8j", 0.2131, 0.1319, 0], ["S", "8j", 0.0164, 0.8883, 0], ["S", "8j", 0.2512, 0.2412, 0], ["S", "16k", 0.1909, 0.416, 0.3325]], "relaxed_in": "r²SCAN+rVV10", "starting_structure": "a guess, made by putting other elements into another crystal's structure, and relaxing or resizing it with learned potentials"}, "ground_state": {"method": "r²SCAN+rVV10", "program": "our DFT code", "energy_above_hull_meV_per_atom": 0, "magnetic_order": "none"}, "notes_on_the_results": {"notes": ["Part of P 3p lies far down, among the s bands, which pull its lower mark down to −12.5 eV, and can pull its centre too, which comes out at −7.30 eV, so neither is given as a value.", "The highest energy at which K 3p holds most of the states is −12.71 eV, with no empty range between that and the next filled states. The highest energy at which Ba 5p holds most of the states is −11.21 eV, and the next band begins 3.25 eV above that.", "The rest of the states lies in shells that aren't named, such as most elements' outer s, or in no orbital, as between the atoms. At the conduction-band bottom it is so large that the named shells are a poor description. Most metals' empty p shells aren't projected on, so their neighbours' counts and shares take in part of that weight."]}, "run_times": {"this_property": ["Our DFT code, r²SCAN+rVV10 single point with density of states, 2 runs (30 atoms, 4×4×4 k-mesh, 7×7×7 k-mesh for the density of states): 68 s to 2.0 min each on 16 vCPUs (Intel Xeon).", "Of these, the runs added for the analysis of the shells (methods run: r²SCAN+rVV10) used 33 vCPU-minutes.", "Of these, the runs added for the analysis of the band edges (methods run: r²SCAN+rVV10) used 18 vCPU-minutes.", "A calculation may also rest on runs that weren't added for it."]}}